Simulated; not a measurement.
{"material": "amorphous Si₅₉Al₂₉Y₇Ti₅ oxynitride with 28% N", "family": "silicate, aluminate and oxynitride glasses", "design": {"Al": 29, "Mg": 0, "Sr": 0, "La": 0, "Y": 7, "Sc": 0, "Ta": 0, "Ti": 5, "nitrogen": 28}, "nominal_atomic_percent": {"Si": 22.72, "Al": 11.17, "Y": 2.7, "Ti": 1.93, "O": 44.27, "N": 17.22}, "method": "One small cell of this glass, which a learned potential quenched from the melt. r²SCAN in the DFT code relaxed the atoms without spin, in a cell whose volume the potential had set, and HSE06 was run on the result. A gap lies between a cell's highest filled and lowest empty levels at Γ, so tail and defect states count. The formation energy is from the elements' crystals and O₂ and N₂ molecules, with no correction. The quench is many orders of magnitude faster than any real melt's, and the glass has no hydrogen or pores, so a deposited film may be denser or lighter. This composition may crystallise, unmix or lose nitrogen when it is really melted.", "check_against_measurements": "None of these values has been checked against measurements.", "atoms_in_the_cell": {"Al": 9, "N": 14, "O": 35, "Si": 18, "Ti": 1, "Y": 3}, "shows_crystalline_order": false, "formation_energy_ev_per_atom": -2.487, "r2scan_gap_ev": 2.6, "hse06_gap_ev": 3.775, "relaxation": {"converged": true, "steps": 7, "energy_change_ev": -0.178, "largest_force_left_ev_per_angstrom": 0.053}, "structure_from_the_learned_potential": {"cubic_cell_side_angstrom": 10.065, "positions_angstrom": {"Al": [[9.495, 8.763, 4.088], [9.673, 9.743, 8.104], [1.198, 6.198, 5.46], [4.777, 1.791, 0.232], [3.576, 3.643, 2.82], [5.15, 8.805, 9.792], [7.077, 0.541, 3.619], [7.806, 0.675, 0.519], [8.638, 7.125, 6.591]], "N": [[4.577, 2.651, 8.683], [3.714, 8.278, 8.565], [6.332, 4.567, 9.573], [6.141, 3.958, 6.614], [1.125, 1.111, 1.455], [9.302, 5.514, 2.586], [8.548, 8.28, 7.983], [4.121, 5.323, 8.332], [7.664, 8.96, 4.216], [1.9, 4.535, 2.219], [5.983, 7.222, 8.98], [7.021, 6.737, 5.712], [2.213, 3.242, 7.26], [3.071, 9.571, 2.56]], "O": [[6.609, 1.83, 4.684], [4.587, 4.716, 1.728], [9.913, 2.855, 3.242], [4.967, 7.961, 1.362], [8.692, 5.338, 6.874], [4.688, 3.703, 4.191], [6.925, 9.326, 9.974], [0.081, 0.409, 4.038], [4.547, 7.043, 6.329], [7.204, 4.027, 1.966], [8.825, 3.236, 10.024], [3.751, 2.199, 1.652], [8.374, 0.938, 2.225], [1.23, 9.01, 8.435], [6.585, 1.994, 0.448], [9.229, 0.525, 9.603], [2.558, 6.831, 4.531], [2.459, 2.125, 3.713], [8.273, 7.139, 0.512], [4.926, 8.141, 4.097], [0.027, 1.183, 7.202], [1.713, 5.95, 7.122], [0.782, 6.663, 0.692], [7.66, 4.4, 4.504], [0.792, 4.616, 4.737], [5.779, 0.12, 2.551], [4.229, 0.162, 0.091], [9.897, 8.217, 2.445], [9.977, 7.519, 5.377], [2.864, 8.972, 6.023], [2.808, 0.758, 7.807], [6.794, 6.494, 3.053], [4.391, 1.92, 6.102], [3.148, 6.484, 0.533], [1.729, 4.524, 9.488]], "Si": [[4.656, 9.05, 2.572], [0.474, 4.406, 3.131], [6.715, 7.582, 4.314], [3.53, 2.166, 7.456], [1.93, 5.445, 0.794], [5.409, 4.077, 8.227], [2.666, 9.222, 7.647], [7.687, 5.099, 3.046], [7.315, 3.549, 0.416], [7.558, 7.891, 9.286], [2.614, 1.14, 2.383], [5.495, 2.853, 5.307], [9.484, 6.909, 1.588], [2.451, 4.783, 7.955], [4.611, 6.958, 7.946], [3.646, 7.759, 5.218], [7.341, 5.064, 5.987], [9.969, 1.301, 2.632]], "Ti": [[5.016, 5.853, 0.507]], "Y": [[0.956, 2.277, 5.45], [2.177, 8.682, 0.603], [0.496, 2.303, 9.243]]}}, "structure_relaxed_by_dft": {"cubic_cell_side_angstrom": 10.065, "positions_angstrom": {"Al": [[9.48, 8.757, 4.093], [9.683, 9.754, 8.112], [1.207, 6.216, 5.449], [4.783, 1.805, 0.216], [3.545, 3.609, 2.834], [5.184, 8.812, 9.773], [7.069, 0.544, 3.636], [7.806, 0.674, 0.533], [8.637, 7.103, 6.612]], "N": [[4.598, 2.652, 8.667], [3.714, 8.273, 8.58], [6.333, 4.57, 9.575], [6.122, 3.964, 6.6], [1.107, 1.159, 1.458], [9.29, 5.492, 2.592], [8.588, 8.284, 7.988], [4.138, 5.329, 8.352], [7.66, 8.983, 4.249], [1.869, 4.496, 2.184], [6.006, 7.262, 8.949], [7.041, 6.735, 5.724], [2.25, 3.249, 7.229], [3.053, 9.594, 2.545]], "O": [[6.612, 1.849, 4.675], [4.552, 4.699, 1.704], [9.899, 2.84, 3.287], [4.862, 7.976, 1.341], [8.677, 5.313, 6.901], [4.687, 3.704, 4.172], [6.951, 9.311, 10.005], [0.086, 0.403, 4.045], [4.534, 7.024, 6.335], [7.157, 4.05, 1.978], [8.847, 3.291, 0.017], [3.727, 2.197, 1.627], [8.374, 0.928, 2.236], [1.25, 9.043, 8.465], [6.602, 2.008, 0.442], [9.198, 0.575, 9.573], [2.557, 6.86, 4.511], [2.465, 2.134, 3.712], [8.269, 7.122, 0.507], [4.925, 8.168, 4.101], [0.056, 1.178, 7.198], [1.736, 5.957, 7.101], [0.756, 6.637, 0.7], [7.687, 4.411, 4.524], [0.811, 4.627, 4.722], [5.771, 0.117, 2.559], [4.286, 0.173, 0.071], [9.847, 8.187, 2.46], [9.964, 7.502, 5.378], [2.855, 8.959, 6.04], [2.836, 0.767, 7.816], [6.809, 6.509, 3.073], [4.4, 1.912, 6.073], [3.121, 6.419, 0.519], [1.713, 4.513, 9.452]], "Si": [[4.633, 9.066, 2.578], [0.46, 4.391, 3.123], [6.718, 7.6, 4.347], [3.563, 2.156, 7.437], [1.879, 5.415, 0.771], [5.43, 4.074, 8.217], [2.674, 9.234, 7.658], [7.676, 5.104, 3.071], [7.321, 3.563, 0.434], [7.579, 7.894, 9.271], [2.586, 1.157, 2.37], [5.497, 2.861, 5.289], [9.461, 6.886, 1.592], [2.458, 4.786, 7.938], [4.634, 6.972, 7.948], [3.646, 7.765, 5.225], [7.333, 5.061, 5.999], [9.962, 1.292, 2.642]], "Ti": [[4.996, 5.795, 0.485]], "Y": [[0.957, 2.284, 5.471], [2.309, 8.585, 0.568], [0.496, 2.315, 9.261]]}}, "run_times": ["a learned potential's quench at 7 K/ps in LAMMPS, 4 melts to a run, 4 runs (397 to 400 atoms): 5,214 to 5,446 s each on 4 vCPUs (AMD EPYC).", "a learned potential's quench of 6 small cells in LAMMPS (78 atoms): 355 s on 4 vCPUs (AMD EPYC).", "r²SCAN relaxation, 6 runs (78 to 80 atoms): 28 to 63 s each on 16 vCPUs (Intel Xeon).", "r²SCAN single point, 6 runs (78 to 80 atoms): 9 to 13 s each on 16 vCPUs (Intel Xeon).", "HSE06 single point, 6 runs (78 to 80 atoms): 20 to 30 s each on 16 vCPUs (AMD EPYC, Intel Xeon)."]}